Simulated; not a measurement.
{"what": "the Ge 2p XPS line, atom by atom", "series": ["the Ge 2p line in this stack, by the atom's bonds and depth, with typical atoms of the commonest and the most unlike bondings", "the core lines of SiO₂ on Si(001) (model 3) and of stacks of the same bonding, by the channel's share of Ge"], "stack": "SiO₂ on strained Si₀.₇₅Ge₀.₂₅(001)", "model": "The clean cell has 208 atoms and is 10.9 × 10.9 Å in the plane. It repeats 18 Å of Si₀.₇₅Ge₀.₂₅ and 12 Å of amorphous SiO₂, with no vacuum. In the plane the Si₀.₇₅Ge₀.₂₅ has r²SCAN's lattice constant of Si (a = 5.444 Å). The alloy is ordered, but its atoms that bond to the film's anions are all Si, and so are those that bear H. Its band edges are those of a 16-atom cell of another order, which in r²SCAN lay within 0.06 eV (about 10% of the gap) of the mean of six random 64-atom ones. The film is one small, fully bonded network of about 2.2 g/cm³, which stands in for the glass. The channel's atoms with one, two and three bonds to O number 2, 5 and 2 at interface 1, and 2, 5 and 0 at interface 2. The cell has the bonds of a model of SiO₂ on Si(001). That is one of 48 networks that were annealed by switching bonds under a model of springs, with six H atoms on chosen sorts of site. The learned potential PET-MAD relaxed the lowest, and r²SCAN chose among eight for a low energy, a clean gap, a small field in the channel and a usual density. The cell was aged until 47 anneals and pushes with PET-MAD proposed nothing that r²SCAN put 0.01 eV lower. r²SCAN then relaxed its atoms and its period. A real interface has many local structures, and this is only one. The disorder of so small a cell leaves a built-in field of about 0.5 V/nm in the film, in HSE06, which shifts its levels with depth. The alloy's order has two planes of pure Si and two of half Ge in turn, which a trend with depth will follow. The three planes beside interface 2 have no Ge.", "method": "XPS binding energies by ΔSCF in VASP 6.6.1, with plane waves to 420 eV and PAW potentials, in the screened hybrid HSE06, the meta-GGA r²SCAN and the GGA PBEsol, each self-consistent. A binding energy is the total energy with one core electron taken from one atom, less the ground state's, with the atoms held. The valence electrons relax about the hole. The hole is spherical and has no spin, and the other core electrons are frozen, so there are no multiplets, spin–orbit splittings, satellites or widths. The structures were relaxed beforehand in our DFT code's HSE06. The runs have the one k-point (¼, ¼, ¼). The electron leaves the cell, and the hole's periodic images are removed by this study's own solution of Komsa and Pasquarello's model, with the layers' calculated optical permittivities. That leaves a lone hole at its nearest interface, with the thick layer on each side going on for ever, and with any layer of under 8.5 Å between them as it is. No layer has free carriers. The PAW files are Ge_d_GW, H, O and Si_GW. VASP's warning from BRMIX comes once, as a charged cell's run starts from neutral atoms' densities, and is harmless there. Where mixing didn't settle, a run went on by direct minimisation, and any error from FEXCP is that first try's.", "known_errors": "Against measurements, this study's HSE06 values (r²SCAN's at metals) were off on average by 0.32 eV (28.4%) in 55 shifts of atoms at interfaces or defects (with the right sign in 50 of the 51 of 0.3 eV or more), 0.33 eV (12.1%) in 16 shifts between layers (with the right sign in 16 of the 16 of 0.3 eV or more) and 0.42 eV (42% of a typical shift of 1 eV) in 38 lines counted from another element's or from a metal's Fermi level. Our marks are 25% with nine right signs in ten for each of the first two groups, and 0.5 eV for the third. By those, the first misses. Without GeO₂'s values, whose miss led us to change Ge's PAW file, the first group was 0.29 eV (26.6%) off, and the first misses. 49 more measured values have no calculated one. A measured peak's assignment to a bonding is itself often inferred, and some were measured on another shell, as Ga's and Ge's 3d. Of the shifts in the first two groups, Ge's 5 were 0.70 eV (39%) off, too small. As a test of the frozen core, HSE06's shifts between gas molecules were set against all-electron ΔSCF in PySCF: Ge 2p was, on average over 4 shifts, 0.04 eV (1%) too large. In r²SCAN, a cell of twice the area moved six shifts in three clean stacks by up to 0.04 eV (4% of a shift of 1 eV), and a 4 × 4 mesh of k-points by up to 0.01. A shift between two layers includes this model's interface dipole. Its error can only be judged from the band offsets, which have the functional's own error too.", "conventions": "A shift is positive where the binding energy is higher, and counts from a layer's mean line in the clean stack: Ge 2p from that of the Si₀.₇₅Ge₀.₂₅. A mean line is that of the layer's regular inner atoms, with their mean initial state and the mean screening of up to three of them. A shift's initial-state part is that of the core's Kohn–Sham level in the ground state, and its final-state part is the rest, which comes from how the hole is screened. Each binding energy is calculated as a difference from the same line in a gas. A shift uses no measured value. The valence edge of Si₀.₇₅Ge₀.₂₅ is its bulk's, at the layer's middle in the clean stack, in each functional's own bands, and a crystal's includes spin–orbit coupling. Its distance from this cell's last filled level is our DFT code's, with r²SCAN's for PBEsol. A measurement from the Fermi level is higher by that level's height over the edge. An IAO charge is an atom's charge in our DFT code's intrinsic atomic orbitals, in HSE06, without the hole. Atoms keep their numbers in the clean stack. A depth counts from the plane that divides two layers, which an interface's own atoms can lie on either side of. Both interfaces are strained Si₀.₇₅Ge₀.₂₅(001) under SiO₂.", "mean_lines": [{"line": "Ge 2p", "layer": "Si₀.₇₅Ge₀.₂₅", "inner_atoms": 16, "of_which_a_hole_counts_in_the_mean": 1, "shift_eV": "the zero", "Ge 2p binding energy from the valence edge of Si₀.₇₅Ge₀.₂₅, less that of gaseous GeH₄ from the vacuum, eV": {"HSE06": -7.94, "r²SCAN": -7.82, "PBEsol": -7.57}, "standard_deviation_of_their_initial_state_shifts_in_PBEsol_eV": 0.03, "slope_of_the_layer's_initial_state_shifts_along_z_in_PBEsol_eV_per_nm": -0.04, "part of the line that is screening by the other layers, in the continuum model, eV": 0.03}], "atoms_with_a_hole": [{"atom": "Ge63", "place": "7.7 Å into the Si₀.₇₅Ge₀.₂₅ from interface 1", "bonds_angstrom": {"Si53": 2.38, "Si66": 2.384, "Si52": 2.39, "Ge71": 2.426}, "iao_charge": -0.07, "Ge 2p shift, eV": {"HSE06": 0.0, "r²SCAN": 0.0, "PBEsol": 0.0}, "parts_of_PBEsol's_shift_eV": {"initial_state": 0.0, "final_state": 0.0}}, {"atom": "Ge91", "place": "2.2 Å into the Si₀.₇₅Ge₀.₂₅ from interface 1", "bonds_angstrom": {"Si102": 2.365, "Si81": 2.373, "Si99": 2.379, "Si88": 2.395}, "iao_charge": -0.21, "Ge 2p shift, eV": {"HSE06": -0.07, "r²SCAN": -0.06, "PBEsol": -0.07}, "parts_of_PBEsol's_shift_eV": {"initial_state": -0.15, "final_state": 0.08}}, {"atom": "Ge103", "place": "0.5 Å into the Si₀.₇₅Ge₀.₂₅ from interface 1", "bonds_angstrom": {"Si105": 2.394, "Si96": 2.396, "Si125": 2.455, "Ge95": 2.489}, "iao_charge": -0.24, "Ge 2p shift, eV": {"HSE06": 0.13, "r²SCAN": 0.1, "PBEsol": 0.1}, "parts_of_PBEsol's_shift_eV": {"initial_state": 0.0, "final_state": 0.1}}], "agreement_of_the_functionals_on_those_shifts": {"margin": 0.1, "all methods": {"on_each_atom's_sign": {"agree": 0, "disagree": 0, "too_close_to_tell": 3}, "on_each_pair's_order": {"agree": 1, "disagree": 0, "too_close_to_tell": 2}}, "r²SCAN against HSE06": {"on_each_atom's_sign": {"agree": 0, "disagree": 0, "too_close_to_tell": 3}, "on_each_pair's_order": {"agree": 1, "disagree": 0, "too_close_to_tell": 2}, "mean_difference": -0.00667, "mean_absolute_difference_as_percent_of_the_mean_size": null, "mean_absolute_difference_in_changes_between_atoms_as_percent_of_their_mean_size": 20.0}, "PBEsol against HSE06": {"on_each_atom's_sign": {"agree": 0, "disagree": 0, "too_close_to_tell": 3}, "on_each_pair's_order": {"agree": 1, "disagree": 0, "too_close_to_tell": 2}, "mean_difference": -0.01, "mean_absolute_difference_as_percent_of_the_mean_size": null, "mean_absolute_difference_in_changes_between_atoms_as_percent_of_their_mean_size": 15.0}}, "PBEsol's initial-state shifts of all the Ge atoms, with no hole": [{"layer": "Si₀.₇₅Ge₀.₂₅", "bonded_to": "three Si and one Ge", "atoms": 18, "mean_eV": -0.01, "range_eV": [-0.13, 0.04]}, {"layer": "Si₀.₇₅Ge₀.₂₅", "bonded_to": "four Si", "atoms": 2, "mean_eV": -0.12, "range_eV": [-0.15, -0.09]}], "median minutes for one hole on 32 CPUs, with each functional starting from the last one's orbitals": {"PBEsol": 5.0, "r²SCAN": 5.3, "HSE06": 26.8}, "run_times": ["single points of the ground state in VASP, in PBEsol, then r²SCAN, then HSE06 (208 atoms): 2,430 s on 32 vCPUs (AMD EPYC).", "single points with a core hole in VASP, in PBEsol, then r²SCAN, then HSE06, 3 runs (208 atoms): 1,987 to 2,559 s each on 32 vCPUs (AMD EPYC, Intel Xeon)."]}